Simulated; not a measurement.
{"formula": "Li2PtH4", "space_group": "I4/mmm", "property": "effective masses", "method": {"name": "r²SCAN without spin–orbit coupling or phonons, as the bare bands' conductivity masses, averaged over each edge's carriers at 300 K", "program": "The DFT code and BoltzTraP2 26.3.1", "known_error": "In our tests against HSE06 with spin–orbit coupling, r²SCAN's mean masses were 8% off for the electrons of 12 semiconductors and 13% off for the holes of nine, which were mostly too light."}, "notes": ["A carrier's mass is the harmonic mean over directions.", "The distance to the next band is the least at one k-point, among the states within 0.1 eV of the edge.", "Spin–orbit coupling on its heavy atoms can change the masses markedly.", "Coordinates of k are in the reciprocal axes of the conventional cell.", "The remaining notes are on the crystal's structure and ground state.", "The gap in r²SCAN is typically 20 to 30% too narrow, by our tests.", "With spin–orbit coupling a gap in r²SCAN is usually too narrow, so it needn't be nearer the real one than the gap without."], "caution": "Some of these results are doubtful; see the notes after them.", "structure": {"cell": {"a": 4.784, "c": 5.772}, "sites": [["Li", "4d", 0, 0.5, 0.25], ["Pt", "2a", 0, 0, 0], ["H", "8h", 0.2422, 0.2422, 0]], "relaxed_in": "r²SCAN", "starting_structure": "a guess, made by putting other elements into another crystal's structure, and relaxing or resizing it with learned potentials"}, "values": {"electron_mass_mₑ": 0.38, "electron_masses_by_direction_mₑ": {"in the ab plane": 0.32, "along c": 0.59}, "electron_density_of_states_mass_mₑ": 0.62, "effective_density_of_conduction_states_at_300_K_per_cm3": 1.2e+19, "conduction_bottom_at": "zone-boundary point k = (0.5, 0.5, 0.5)", "distance_to_the_next_conduction_band_eV": "over 5", "hole_mass_mₑ": 1.7, "hole_masses_by_direction_mₑ": {"in the ab plane": 4.5, "along c": 0.74}, "hole_density_of_states_mass_mₑ": 6.5, "effective_density_of_valence_states_at_300_K_per_cm3": 4.2e+20, "valence_top_at": "near k = (0.83, 0.17, 0)", "distance_to_the_next_valence_band_eV": 0.4}, "ground_state": {"method": "r²SCAN", "program": "dft", "energy_above_hull_meV_per_atom": 10, "magnetic_order": "none"}, "notes_on_the_results": {"notes": ["Electrons, whose edge lies at the zone-boundary point k = (0.5, 0.5, 0.5): 0.32 mₑ in the ab plane and 0.59 along c, with a harmonic mean of 0.38. Their density-of-states mass, with all bands and valleys, is 0.62 mₑ. At the edge's own wavevector, the next band lies 5.93 eV higher. Among the states within 0.1 eV of the edge, that vertical distance falls to about 5.33 eV.", "HSE06 puts the valence top near k = (0.18, 0.18, 0), so the holes' masses may differ from these.", "The remaining notes are on the crystal's structure and ground state.", "The crystal lies 10 meV per atom above another structure of this formula, one from our own calculations in space group P4/mmm."]}, "run_times": {"this_property": ["r²SCAN single point with band energies, 7 runs (7 atoms, 5×5×5 k-mesh): from 4 s (bands at 75 k-points) to 7 s (bands at 320 k-points) on 4 vCPUs, summing to 38 s.", "BoltzTraP2, band interpolation and Boltzmann transport (7 atoms, 3 bands, 723 irreducible k-points): 54 s on 4 vCPUs (AMD EPYC).", "Together these used 6.1 vCPU-minutes."]}}